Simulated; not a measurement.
{"material": "amorphous Si₇₀Ta₂₅Al₅ oxide", "family": "silicate, aluminate and oxynitride glasses", "design": {"Al": 5, "Mg": 0, "Sr": 0, "La": 0, "Y": 0, "Sc": 0, "Ta": 25, "Ti": 0, "nitrogen": 0}, "nominal_atomic_percent": {"Si": 22.58, "Ta": 8.06, "Al": 1.61, "O": 67.74}, "method": "One small cell of this glass, which a learned potential quenched from the melt. r²SCAN in the DFT code relaxed the atoms without spin, in a cell whose volume the potential had set, and HSE06 was run on the result. A gap lies between a cell's highest filled and lowest empty levels at Γ, so tail and defect states count. The formation energy is from the elements' crystals and O₂ and N₂ molecules, with no correction. The quench is many orders of magnitude faster than any real melt's, and the glass has no hydrogen or pores, so a deposited film may be denser or lighter. This composition may crystallise or unmix when it is really melted.", "check_against_measurements": "None of these values has been checked against measurements.", "atoms_in_the_cell": {"Al": 2, "O": 54, "Si": 18, "Ta": 6}, "shows_crystalline_order": false, "formation_energy_ev_per_atom": -2.919, "r2scan_gap_ev": 4.559, "hse06_gap_ev": 5.717, "relaxation": {"converged": true, "steps": 7, "energy_change_ev": -0.198, "largest_force_left_ev_per_angstrom": 0.045}, "structure_from_the_learned_potential": {"cubic_cell_side_angstrom": 10.811, "positions_angstrom": {"Al": [[4.53, 5.124, 3.208], [3.381, 1.868, 4.225]], "O": [[1.207, 6.756, 1.716], [10.046, 8.429, 2.515], [6.998, 2.844, 4.178], [3.778, 9.083, 6.286], [2.376, 9.884, 9.371], [7.961, 9.409, 8.848], [2.295, 5.188, 10.517], [4.957, 5.51, 9.648], [10.433, 1.77, 6.737], [3.75, 3.306, 8.417], [5.715, 2.674, 1.767], [6.18, 5.377, 2.777], [3.921, 5.857, 4.675], [2.081, 7.422, 5.57], [4.412, 3.548, 4.052], [7.169, 5.323, 0.223], [8.572, 1.186, 8.809], [8.819, 10.504, 6.669], [7.993, 10.568, 0.33], [7.665, 1.029, 2.454], [5.403, 0.182, 1.333], [3.076, 7.647, 0.126], [1.017, 9.135, 0.701], [8.533, 6.348, 2.234], [6.263, 10.404, 4.508], [6.022, 3.935, 6.336], [6.8, 9.189, 2.231], [3.48, 6.677, 7.669], [1.258, 9.103, 7.057], [6.333, 9.476, 6.862], [1.985, 0.768, 7.253], [7.87, 8.161, 4.158], [7.24, 5.207, 8.381], [10.744, 10.728, 8.608], [1.641, 5.115, 7.85], [9.88, 6.8, 4.549], [3.403, 1.578, 2.513], [8.483, 7.883, 6.737], [3.948, 1.767, 10.725], [1.14, 7.625, 9.197], [6.172, 0.481, 9.53], [3.354, 10.785, 4.705], [5.923, 6.545, 6.565], [3.568, 5.598, 1.908], [8.095, 3.715, 2.012], [1.918, 2.316, 5.101], [4.672, 0.787, 7.57], [6.239, 3.187, 9.586], [5.206, 8.108, 4.303], [1.694, 8.862, 3.323], [10.504, 6.431, 6.965], [8.229, 5.384, 5.989], [4.924, 1.697, 5.325], [0.706, 10.773, 5.133]], "Si": [[9.048, 7.43, 3.304], [4.55, 1.552, 1.42], [7.449, 5.224, 1.822], [1.033, 1.339, 5.997], [7.697, 0.02, 9.591], [6.97, 10.646, 1.578], [7.888, 9.271, 7.231], [0.782, 8.3, 2.081], [9.633, 0.69, 7.674], [6.503, 8.948, 3.811], [5.662, 3.094, 5.018], [2.56, 6.273, 0.916], [1.913, 8.591, 10.275], [6.862, 5.255, 6.824], [9.23, 6.654, 6.024], [1.423, 10.335, 8.133], [7.141, 2.548, 2.585], [6.423, 4.806, 9.719]], "Ta": [[4.329, 7.186, 5.814], [2.041, 9.412, 5.098], [3.247, 5.031, 8.884], [5.007, 10.589, 5.993], [1.407, 6.976, 7.397], [4.937, 1.879, 9.125]]}}, "structure_relaxed_by_dft": {"cubic_cell_side_angstrom": 10.811, "positions_angstrom": {"Al": [[4.547, 5.135, 3.214], [3.343, 1.891, 4.232]], "O": [[1.251, 6.759, 1.733], [10.045, 8.398, 2.485], [6.996, 2.828, 4.156], [3.792, 9.097, 6.231], [2.392, 9.902, 9.394], [7.933, 9.402, 8.847], [2.32, 5.202, 10.518], [4.97, 5.535, 9.532], [10.444, 1.773, 6.778], [3.722, 3.323, 8.436], [5.687, 2.674, 1.779], [6.204, 5.383, 2.817], [3.916, 5.833, 4.698], [2.135, 7.425, 5.567], [4.417, 3.554, 4.047], [7.118, 5.347, 0.239], [8.611, 1.155, 8.847], [8.83, 10.497, 6.688], [7.959, 10.497, 0.336], [7.628, 1.018, 2.417], [5.361, 0.183, 1.323], [3.107, 7.66, 0.15], [1.025, 9.122, 0.69], [8.554, 6.316, 2.234], [6.21, 10.39, 4.477], [6.051, 3.889, 6.336], [6.751, 9.175, 2.224], [3.481, 6.681, 7.644], [1.342, 9.106, 7.057], [6.322, 9.512, 6.859], [1.992, 0.788, 7.296], [7.867, 8.166, 4.129], [7.304, 5.156, 8.385], [10.753, 10.668, 8.59], [1.635, 5.131, 7.81], [9.872, 6.819, 4.55], [3.366, 1.596, 2.521], [8.407, 7.88, 6.707], [3.925, 1.771, 10.736], [1.223, 7.623, 9.183], [6.206, 0.574, 9.55], [3.323, 0.01, 4.713], [5.915, 6.474, 6.582], [3.614, 5.585, 1.884], [8.082, 3.7, 1.98], [1.9, 2.347, 5.14], [4.687, 0.803, 7.579], [6.183, 3.22, 9.611], [5.247, 8.021, 4.308], [1.662, 8.892, 3.319], [10.481, 6.524, 6.989], [8.242, 5.374, 5.977], [4.899, 1.682, 5.296], [0.716, 10.787, 5.185]], "Si": [[9.042, 7.421, 3.289], [4.523, 1.559, 1.444], [7.451, 5.208, 1.828], [1.048, 1.36, 6.048], [7.705, 0.007, 9.604], [6.922, 10.633, 1.566], [7.877, 9.283, 7.233], [0.784, 8.288, 2.068], [9.653, 0.673, 7.696], [6.482, 8.934, 3.8], [5.665, 3.074, 4.995], [2.594, 6.279, 0.922], [1.956, 8.593, 10.279], [6.888, 5.208, 6.832], [9.215, 6.665, 6.02], [1.448, 10.332, 8.148], [7.129, 2.54, 2.561], [6.416, 4.841, 9.706]], "Ta": [[4.337, 7.158, 5.823], [2.034, 9.436, 5.087], [3.225, 5.051, 8.876], [4.998, 10.608, 6.0], [1.424, 6.984, 7.369], [4.915, 1.904, 9.153]]}}, "run_times": ["a learned potential's quench at 7 K/ps in LAMMPS, 4 melts to a run, 4 runs (397 to 403 atoms): 2,858 to 3,637 s each on 4 vCPUs (AMD EPYC).", "a learned potential's quench of 6 small cells in LAMMPS (81 atoms): 320 s on 4 vCPUs (AMD EPYC).", "r²SCAN relaxation, 6 runs (80 to 81 atoms): 40 to 104 s each on 16 vCPUs (Intel Xeon).", "r²SCAN single point, 6 runs (80 to 81 atoms): 9 to 24 s each on 16 vCPUs (Intel Xeon).", "HSE06 single point, 6 runs (80 to 81 atoms): 24 to 30 s each on 16 vCPUs (Intel Xeon)."]}